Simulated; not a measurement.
{"material": "amorphous Si₇₂Sr₂₈ oxide", "family": "silicate, aluminate and oxynitride glasses", "design": {"Al": 0, "Mg": 0, "Sr": 28, "La": 0, "Y": 0, "Sc": 0, "Ta": 0, "Ti": 0, "nitrogen": 0}, "nominal_atomic_percent": {"Si": 26.47, "Sr": 10.29, "O": 63.23}, "method": "One small cell of this glass, which a learned potential quenched from the melt. r²SCAN in the DFT code relaxed the atoms without spin, in a cell whose volume the potential had set, and HSE06 was run on the result. A gap lies between a cell's highest filled and lowest empty levels at Γ, so tail and defect states count. The formation energy is from the elements' crystals and O₂ and N₂ molecules, with no correction. The quench is many orders of magnitude faster than any real melt's, and the glass has no hydrogen or pores, so a deposited film may be denser or lighter. This composition may crystallise or unmix when it is really melted.", "check_against_measurements": "None of these values has been checked against measurements.", "atoms_in_the_cell": {"O": 50, "Si": 21, "Sr": 8}, "shows_crystalline_order": false, "formation_energy_ev_per_atom": -3.045, "r2scan_gap_ev": 4.344, "hse06_gap_ev": 5.405, "relaxation": {"converged": true, "steps": 11, "energy_change_ev": -0.145, "largest_force_left_ev_per_angstrom": 0.021}, "structure_from_the_learned_potential": {"cubic_cell_side_angstrom": 10.626, "positions_angstrom": {"O": [[7.788, 10.036, 5.85], [3.946, 10.014, 3.097], [3.073, 5.536, 4.639], [9.326, 1.366, 0.024], [5.207, 8.598, 0.308], [4.456, 9.754, 8.691], [2.53, 8.878, 10.299], [4.685, 10.059, 5.743], [8.819, 5.509, 8.974], [7.36, 5.09, 0.476], [9.778, 4.256, 4.709], [8.606, 3.711, 2.307], [1.631, 7.121, 3.108], [5.991, 4.166, 2.51], [0.158, 3.655, 7.782], [7.161, 8.241, 1.856], [3.291, 3.743, 2.248], [2.911, 6.423, 9.269], [8.016, 0.979, 8.318], [1.008, 6.926, 0.561], [6.1, 5.495, 8.8], [3.952, 0.225, 0.504], [7.462, 10.1, 10.549], [4.981, 1.76, 2.442], [10.563, 5.281, 2.183], [9.795, 7.773, 2.34], [0.838, 9.894, 7.238], [10.221, 10.395, 4.964], [1.09, 6.916, 5.793], [2.545, 3.675, 6.466], [8.26, 1.438, 4.261], [7.799, 6.184, 2.931], [0.658, 7.759, 8.76], [4.456, 3.343, 4.58], [4.758, 5.081, 6.62], [6.691, 7.806, 6.884], [9.832, 9.855, 9.253], [3.329, 8.065, 4.842], [7.347, 4.2, 6.735], [2.178, 10.449, 4.95], [7.395, 7.517, 9.956], [2.35, 1.301, 2.134], [5.315, 3.063, 8.175], [9.296, 8.273, 7.108], [0.8, 1.687, 6.213], [1.55, 3.125, 0.387], [0.597, 2.976, 2.88], [8.369, 9.679, 3.223], [2.183, 2.071, 8.5], [8.337, 7.717, 4.731]], "Si": [[2.16, 6.912, 4.643], [6.834, 8.612, 0.35], [7.45, 5.922, 9.656], [8.291, 7.883, 3.038], [4.08, 9.479, 10.198], [1.426, 2.783, 7.29], [0.89, 0.109, 5.833], [4.697, 3.315, 2.974], [3.683, 4.397, 5.58], [1.826, 7.42, 9.868], [8.654, 10.545, 4.537], [7.418, 4.889, 2.099], [3.593, 9.678, 4.683], [10.03, 4.077, 3.17], [8.614, 0.31, 9.63], [6.004, 4.369, 7.551], [7.919, 8.42, 6.156], [0.433, 6.827, 2.077], [3.828, 0.617, 2.083], [10.435, 8.916, 8.049], [1.908, 2.884, 1.924]], "Sr": [[4.435, 7.684, 7.245], [5.718, 0.719, 7.417], [9.933, 3.819, 10.209], [9.752, 5.784, 6.632], [3.441, 4.047, 9.457], [7.645, 1.249, 1.962], [1.291, 0.659, 10.202], [8.916, 2.517, 6.34]]}}, "structure_relaxed_by_dft": {"cubic_cell_side_angstrom": 10.626, "positions_angstrom": {"O": [[8.002, 10.126, 5.804], [3.935, 9.974, 3.108], [3.058, 5.566, 4.65], [9.316, 1.349, 0.002], [5.225, 8.547, 0.206], [4.303, 9.806, 8.703], [2.531, 8.892, 10.426], [4.859, 9.938, 5.679], [8.806, 5.472, 8.98], [7.322, 5.042, 0.473], [9.772, 4.241, 4.697], [8.572, 3.693, 2.298], [1.587, 7.113, 3.123], [5.959, 4.139, 2.52], [0.121, 3.637, 7.773], [7.078, 8.252, 1.902], [3.244, 3.71, 2.304], [2.898, 6.464, 9.31], [7.909, 0.996, 8.351], [0.971, 6.917, 0.572], [6.103, 5.496, 8.792], [4.055, 0.217, 0.555], [7.483, 10.06, 10.56], [4.945, 1.746, 2.535], [10.558, 5.245, 2.185], [9.746, 7.73, 2.337], [0.871, 9.9, 7.197], [10.429, 10.291, 4.811], [1.024, 6.86, 5.79], [2.504, 3.702, 6.476], [8.526, 1.447, 4.164], [7.779, 6.163, 2.917], [0.7, 7.841, 8.793], [4.451, 3.374, 4.63], [4.719, 5.12, 6.649], [6.743, 8.022, 6.99], [9.825, 9.91, 9.168], [3.222, 8.104, 4.908], [7.308, 4.22, 6.709], [2.382, 10.613, 5.084], [7.451, 7.473, 10.007], [2.341, 1.267, 2.11], [5.273, 3.071, 8.152], [9.345, 8.262, 7.068], [0.733, 1.688, 6.192], [1.575, 3.092, 0.372], [0.544, 2.924, 2.832], [8.435, 9.679, 3.177], [2.16, 2.054, 8.452], [8.237, 7.737, 4.729]], "Si": [[2.1, 6.912, 4.661], [6.843, 8.58, 0.364], [7.446, 5.891, 9.661], [8.251, 7.88, 3.039], [4.069, 9.482, 10.225], [1.383, 2.775, 7.258], [0.971, 0.125, 5.806], [4.661, 3.316, 3.024], [3.653, 4.435, 5.61], [1.824, 7.455, 9.92], [8.859, 10.545, 4.461], [7.387, 4.876, 2.095], [3.659, 9.665, 4.713], [9.999, 4.044, 3.166], [8.585, 0.306, 9.604], [5.979, 4.382, 7.539], [7.956, 8.516, 6.151], [0.399, 6.799, 2.088], [3.821, 0.596, 2.122], [10.459, 8.938, 8.005], [1.881, 2.847, 1.921]], "Sr": [[4.485, 7.719, 7.253], [5.641, 0.719, 7.432], [9.934, 3.838, 10.226], [9.694, 5.746, 6.615], [3.396, 4.073, 9.391], [7.699, 1.207, 1.969], [1.273, 0.661, 10.145], [8.852, 2.495, 6.343]]}}, "run_times": ["a learned potential's quench at 7 K/ps in LAMMPS, 4 melts to a run, 4 runs (400 atoms): 3,514 to 3,549 s each on 4 vCPUs (AMD EPYC).", "a learned potential's quench of 6 small cells in LAMMPS (79 atoms): 183 s on 4 vCPUs (AMD EPYC).", "r²SCAN relaxation, 6 runs (79 to 81 atoms): 33 to 66 s each on 16 vCPUs (AMD EPYC).", "r²SCAN single point, 6 runs (79 to 81 atoms): 9 to 24 s each on 16 vCPUs (AMD EPYC, Intel Xeon).", "HSE06 single point, 6 runs (79 to 81 atoms): 21 to 32 s each on 16 vCPUs (AMD EPYC)."]}